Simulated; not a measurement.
{"material": "Pm-3m NbIr₃(110) on F-43m BP(110)", "family": "metals on semiconductors and insulators", "design": {"substrate": "BP", "film": "NbIr3", "fit": 1}, "method": "One abrupt interface between two stoichiometric slabs in vacuum, at 0 K, with the film strained to the substrate. Indices are on the axes of each space group's standard setting. Each crystal was relaxed beforehand in r²SCAN+rVV10 in VASP. The learned potential PET-MAD ranked its faces and endings, and with D3 chose the arrangement, and but for magnetic metals and some other magnets set the film's thinning and inner displacements and each slab's far face, which DFT holds as they are. r²SCAN+rVV10 in our DFT code (PAW, 480 eV, dipole correction) relaxed up to 6 Å on each side of the interface, and the same atoms of each slab alone, for up to three pairs of endings. The values are those of the pair with the highest work of separation less the cost of its two cuts, which is the potential's less what the bare slabs gain in DFT. Band edges are those of the unstrained bulk crystals in HSE06, plus any spin–orbit shift from r²SCAN in VASP, lined up by the atoms' potentials in each slab's middle, and followed to the interface along any field there.", "check_against_measurements": {"summary": "The barriers were compared with published measurements on 249 pairs, whatever face was measured and with a pair's two barriers related by its measured gap, and were 0.45 eV off for electrons and 0.53 for holes (root mean square), with the largest misses on wide gaps. Their differences between two substrates under one metal beat predicting none, though for electrons only narrowly without the gaps of over 5 eV, but those between two metals on one substrate didn't: they were 0.44 eV off against 0.38, though 70% of those measured at 0.2 eV or more had the right sign. The works were compared with those of 62 pairs, mostly from liquid drops on ceramics or glass and then raised by 28% (the median by which the solid metals' calculated surface energies exceed their liquids' measured surface tensions), and were 0.76 J/m² too high on average, most of all on nitrides, SiC and diamond, and their differences were worse than predicting none (1.04 against 0.54 J/m²). The dipole is unchecked. Where two metals' barriers were calculated to differ by 0.65 eV or more, the measured difference was typically a third of that, so a ranking of metals is the calculation's, and may not hold in real contacts. The 25 electron barriers that were calculated at 0.6 eV or less, with 1.5 eV or more for holes, were 0.5 eV too low on average. About a fifth of the library was added after this comparison: most of its magnets, ordered alloys and semimetals, every crystal of over 24 atoms, and those with Pr, Nd or a noble gas. Eleven electron barriers with those metals, seven of them Cr's, were then 0.77 eV off, or 0.43 without Cr on BN, which was 2.2 eV too low. Three more were stopped unfinished.", "properties": {"electron barrier": {"bar": "missed, with an error in a change of substrate of 0.63 eV, against a bar of 0.40 and 1.31 for predicting no change", "least_change_taken_as_resolved": "0.65 eV"}, "hole barrier": {"bar": "missed, with an error in a change of substrate of 0.80 eV, against a bar of 0.40 and 1.71 for predicting no change", "least_change_taken_as_resolved": "0.8 eV"}}, "failed": {"a barrier's change between two metals on one substrate": "an error of 0.44 eV, against a bar of 0.40 and 0.38 for predicting no change", "work of separation": "an error in a change of 1.04 J/m², against a bar of 0.45 and 0.54 for predicting no change"}}, "known_limit": "Against measurements of liquid metals on crystals with a gap, this method's works of separation did worse than predicting no change. They are those of ideal, clean faces, and can be many times the measured ones, above all on diamond, SiC and nitrides. Our DFT code often warns that a k-mesh, which is shifted off Γ, lacks the crystal's symmetry. For 107 bulk crystals with that warning, the HSE06 gaps were within 0.1 eV of VASP's. Its effect on the slabs is untested.", "warnings": ["Nothing tests how far the two crystals would react in time, or whether this interface could be grown. Other faces, endings or oxygen contents can give very different values."], "caution": "Some of these results are doubtful; see the notes after them.", "substrate": {"formula": "BP", "space_group": "F-43m", "lattice_lengths_A": [4.527, 4.527, 4.527], "face": "(110)", "cells_in_the_ending": 1, "outer_planes_before_relaxing": "BP, BP at 1.6 Å", "on_the_relaxed_bare_face": "each element's outermost atom lies at a depth of 0.0 Å for P and 0.5 Å for B", "hse06_gap_eV": 1.95, "r2scan_rvv10_gap_without_spin_orbit_coupling_eV": 1.38, "spin_orbit_coupling_included": false, "bare_ionisation_energy_eV": 6.09, "bare_electron_affinity_eV": 4.14}, "film": {"formula": "NbIr3", "space_group": "Pm-3m", "lattice_lengths_A": [3.888, 3.888, 3.888], "face": "(110)", "cells_in_the_ending": 1, "outer_planes_before_relaxing": "Ir₂, NbIr at 1.4 Å, Ir₂ at 2.7 Å", "on_the_relaxed_bare_face": "each element's outermost atom lies at a depth of 0.0 Å for Ir and 1.2 Å for Nb", "note": "The lattice lengths are the unstrained crystal's, and the bare levels the strained film's.", "bare_work_function_eV": 4.58}, "fit": "2 cells of NbIr₃(110) on 3 of BP(110), with [1-10] along [1-1-2], in 43.5 Å² and 124 atoms; the film is strained by +0.8% and +0.8% in the plane and −0.2% along its normal", "values": {"electron_barrier_eV": 1.28, "hole_barrier_eV": 0.68, "work_of_separation_J_per_m2": 4.23, "shortest_distance_across_A": 2.08, "interface_dipole_eV": -0.83}, "standard_errors": {}, "definitions": {"electron_barrier_eV": "The substrate's conduction edge less the Fermi level.", "hole_barrier_eV": "The Fermi level less the substrate's valence edge.", "work_of_separation_J_per_m2": "The energy to part the interface into two relaxed slabs, with the film still strained.", "shortest_distance_across_A": "The shortest distance between an atom of the substrate and one of the film.", "interface_dipole_eV": "How far joining raises the film's levels against the substrate's, from where a common vacuum level puts them."}, "search": ["the learned potential PET-MAD, with D3's dispersion, relaxed 32 placings of 2 pairs of endings, and has a work of separation of 3.98 J/m² for this one", "BP ends, before relaxing and in one cell of its face, in BP, BP at 1.6 Å", "NbIr₃ ends, before relaxing and in one cell of its face, in Ir₂, NbIr at 1.4 Å, Ir₂ at 2.7 Å"], "other_endings": ["in the same DFT with NbIr₃ ending in NbIr, Ir₂ at 1.4 Å, NbIr at 2.7 Å, which ranks 1.29 J/m² behind: electron barrier 1.35 eV, hole barrier 0.60 eV, dipole −1.53 eV and work of separation 2.94 J/m², with a bare work function of 3.96 eV for NbIr₃ and Nb–B nearest across (its joined cell's furthest atom, of B, moved 0.23 Å)"], "bonding": "shortest distance across 2.08 Å (Ir–B, the film's atom first); contacts within 1.17 times their covalent radii and 0.7 Å of both atoms' shortest: Ir–B 13.8 per nm² at 2.08–2.37 Å, Ir–P 13.8 per nm² at 2.19–2.48 Å, Nb–P 2.3 per nm² at 2.61 Å", "structure": {"cell_A": [[3.201, 4.527, 0.0], [-6.402, 4.527, 0.0], [0.0, 0.0, 48.0]], "symbols": "B P B P B P B P B P B P B P B P B P B P B P B P B P B P B P B P B P B P B P B P B P B P B P B P B P B P B P B P B P B P B P B P B P B P B P B P B P B P B P B P B P B P Nb Ir Ir Ir Nb Ir Ir Ir Nb Ir Ir Ir Nb Ir Ir Ir Nb Ir Ir Ir Nb Ir Ir Ir Nb Ir Ir Ir Nb Ir Ir Ir Nb Ir Ir Ir Nb Ir Ir Ir", "substrate_atoms": 84, "positions_from_the_learned_potential_A": [[-1.6, 6.56, 7.15], [-3.2, 5.61, 6.68], [-3.2, 4.53, 8.39], [-4.8, 3.43, 8.42], [-1.6, 6.79, 10.03], [-3.2, 5.66, 10.01], [-3.2, 4.53, 11.62], [-1.6, 7.92, 11.62], [-1.6, 6.79, 13.22], [-3.2, 5.66, 13.22], [-3.2, 4.53, 14.82], [-4.8, 3.4, 14.82], [-1.6, 6.79, 16.42], [-3.2, 5.66, 16.42], [-3.2, 4.53, 18.02], [-4.8, 3.4, 18.02], [-1.6, 6.79, 19.62], [-3.2, 5.66, 19.62], [-3.2, 4.53, 21.22], [-4.8, 3.4, 21.22], [-1.6, 6.78, 22.82], [-3.2, 5.64, 22.85], [-3.22, 4.51, 24.49], [-1.61, 7.9, 24.41], [-1.65, 6.78, 26.0], [-3.28, 5.72, 26.08], [-3.79, 4.89, 27.83], [-1.61, 7.66, 27.75], [-4.8, 6.56, 7.15], [0.0, 1.09, 6.68], [0.0, 0.0, 8.39], [1.6, 3.43, 8.42], [-4.8, 6.79, 10.03], [0.0, 1.13, 10.01], [0.0, 0.0, 11.62], [1.6, 3.4, 11.62], [1.6, 2.26, 13.22], [-0.0, 1.13, 13.22], [0.0, 0.0, 14.82], [1.6, 3.4, 14.82], [1.6, 2.26, 16.42], [-0.0, 1.13, 16.42], [0.0, 0.0, 18.02], [1.6, 3.4, 18.02], [1.6, 2.26, 19.62], [-0.0, 1.13, 19.62], [0.0, 0.0, 21.22], [1.6, 3.4, 21.22], [-4.8, 6.79, 22.8], [0.01, 1.15, 22.8], [-6.37, 4.51, 24.34], [1.6, 3.45, 24.33], [1.58, 2.38, 25.87], [0.11, 1.08, 25.91], [-5.67, 4.9, 27.63], [1.32, 3.42, 27.53], [-1.6, 2.03, 7.15], [0.0, 5.61, 6.68], [0.0, 4.53, 8.39], [-1.6, 3.43, 8.42], [-1.6, 2.26, 10.03], [0.0, 5.66, 10.01], [-0.0, 4.53, 11.62], [-1.6, 3.4, 11.62], [-1.6, 2.26, 13.22], [-0.0, 5.66, 13.22], [-0.0, 4.53, 14.82], [-1.6, 3.4, 14.82], [-1.6, 2.26, 16.42], [-0.0, 5.66, 16.42], [-0.0, 4.53, 18.02], [-1.6, 3.4, 18.02], [-1.6, 2.26, 19.62], [-0.0, 5.66, 19.62], [-0.0, 4.53, 21.22], [-1.6, 3.4, 21.22], [-1.61, 2.27, 22.85], [-0.01, 5.66, 22.82], [-0.01, 4.54, 24.41], [-1.6, 3.38, 24.5], [-1.53, 2.12, 26.07], [-0.06, 5.66, 26.02], [-0.19, 4.7, 27.68], [-1.03, 2.78, 27.86], [-4.48, 4.06, 41.32], [-2.88, 6.32, 41.32], [1.12, 1.78, 40.19], [2.73, 4.07, 40.19], [-2.88, 6.32, 38.73], [-4.48, 4.06, 38.75], [2.72, 4.06, 37.37], [1.12, 1.79, 37.37], [-4.48, 4.06, 35.99], [-2.88, 6.32, 35.99], [1.12, 1.79, 34.62], [2.72, 4.06, 34.62], [-2.89, 6.33, 33.23], [-4.48, 4.06, 33.26], [2.71, 4.07, 31.88], [1.11, 1.79, 31.88], [-4.43, 4.07, 30.59], [-2.89, 6.32, 30.57], [1.06, 1.78, 29.13], [-3.58, 8.45, 29.16], [-1.27, 1.79, 41.32], [0.32, 4.05, 41.32], [-2.08, 4.04, 40.19], [-0.47, 6.33, 40.19], [0.32, 4.06, 38.73], [-1.28, 1.79, 38.75], [-0.48, 6.32, 37.37], [-2.08, 4.05, 37.37], [-1.28, 1.79, 35.99], [0.32, 4.06, 35.99], [-2.08, 4.06, 34.62], [-0.48, 6.32, 34.62], [0.33, 4.05, 33.24], [-1.28, 1.79, 33.24], [-0.48, 6.32, 31.91], [-2.06, 4.04, 31.89], [-1.32, 1.79, 30.48], [0.34, 4.07, 30.55], [-2.15, 4.17, 29.17], [-0.49, 6.27, 29.2]], "relaxed_positions_A": [[-1.6, 6.56, 7.15], [-3.2, 5.61, 6.68], [-3.2, 4.53, 8.39], [-4.8, 3.43, 8.42], [-1.6, 6.79, 10.03], [-3.2, 5.66, 10.01], [-3.2, 4.53, 11.62], [-1.6, 7.92, 11.62], [-1.6, 6.79, 13.22], [-3.2, 5.66, 13.22], [-3.2, 4.53, 14.82], [-4.8, 3.4, 14.82], [-1.6, 6.79, 16.42], [-3.2, 5.66, 16.42], [-3.2, 4.53, 18.02], [-4.8, 3.4, 18.02], [-1.6, 6.79, 19.62], [-3.2, 5.66, 19.62], [-3.2, 4.53, 21.22], [-4.8, 3.4, 21.22], [-1.61, 6.79, 22.82], [-3.2, 5.65, 22.85], [-3.23, 4.52, 24.5], [-1.62, 7.91, 24.42], [-1.66, 6.79, 26.01], [-3.29, 5.73, 26.09], [-3.72, 4.91, 27.85], [-1.54, 7.66, 27.76], [-4.8, 6.56, 7.15], [0.0, 1.09, 6.68], [0.0, 0.0, 8.39], [1.6, 3.43, 8.42], [-4.8, 6.79, 10.03], [0.0, 1.13, 10.01], [0.0, 0.0, 11.62], [1.6, 3.4, 11.62], [1.6, 2.26, 13.22], [0.0, 1.13, 13.22], [0.0, 0.0, 14.82], [1.6, 3.4, 14.82], [1.6, 2.26, 16.42], [0.0, 1.13, 16.42], [0.0, 0.0, 18.02], [1.6, 3.4, 18.02], [1.6, 2.26, 19.62], [0.0, 1.13, 19.62], [0.0, 0.0, 21.22], [1.6, 3.4, 21.22], [-4.8, 6.8, 22.81], [0.0, 1.15, 22.81], [-6.38, 4.53, 24.37], [1.6, 3.46, 24.35], [1.58, 2.41, 25.91], [0.11, 1.11, 25.95], [-5.61, 4.95, 27.66], [1.3, 3.42, 27.59], [-1.6, 2.03, 7.15], [0.0, 5.61, 6.68], [0.0, 4.53, 8.39], [-1.6, 3.43, 8.42], [-1.6, 2.26, 10.03], [0.0, 5.66, 10.01], [0.0, 4.53, 11.62], [-1.6, 3.4, 11.62], [-1.6, 2.26, 13.22], [0.0, 5.66, 13.22], [0.0, 4.53, 14.82], [-1.6, 3.4, 14.82], [-1.6, 2.26, 16.42], [0.0, 5.66, 16.42], [0.0, 4.53, 18.02], [-1.6, 3.4, 18.02], [-1.6, 2.26, 19.62], [0.0, 5.66, 19.62], [0.0, 4.53, 21.22], [-1.6, 3.4, 21.22], [-1.62, 2.26, 22.85], [-0.03, 5.65, 22.81], [-0.05, 4.51, 24.39], [-1.63, 3.35, 24.51], [-1.6, 2.06, 26.08], [-0.11, 5.59, 25.99], [-0.23, 4.68, 27.71], [-1.58, 2.41, 28.0], [-4.29, 4.06, 41.34], [-2.69, 6.32, 41.33], [1.31, 1.79, 40.2], [2.92, 4.07, 40.2], [-2.69, 6.33, 38.75], [-4.29, 4.06, 38.76], [2.91, 4.06, 37.38], [1.31, 1.8, 37.38], [-4.29, 4.06, 36.01], [-2.69, 6.33, 36.01], [1.31, 1.8, 34.64], [2.91, 4.06, 34.64], [-2.69, 6.33, 33.24], [-4.29, 4.06, 33.27], [2.91, 4.08, 31.9], [1.3, 1.79, 31.92], [-4.27, 4.07, 30.63], [-2.7, 6.33, 30.6], [1.28, 1.75, 29.17], [-3.45, 8.42, 29.14], [-1.09, 1.8, 41.34], [0.51, 4.06, 41.33], [-1.9, 4.05, 40.2], [-0.28, 6.33, 40.2], [0.51, 4.06, 38.75], [-1.09, 1.8, 38.76], [-0.29, 6.33, 37.38], [-1.89, 4.06, 37.38], [-1.09, 1.8, 36.01], [0.51, 4.06, 36.01], [-1.89, 4.06, 34.64], [-0.29, 6.33, 34.64], [0.52, 4.06, 33.24], [-1.1, 1.8, 33.27], [-0.29, 6.33, 31.92], [-1.88, 4.06, 31.9], [-1.09, 1.81, 30.49], [0.53, 4.06, 30.57], [-1.92, 4.24, 29.14], [-0.27, 6.31, 29.19]], "largest_force_eV_per_A": 0.024}, "notes_on_the_results": {"warnings": ["The crystals have begun to react or mix, and the values include that. These atoms have lost at least half of their shortest bonds to their own crystal, and are bonded to the other: 1 P of BP (from B to Ir)."]}, "run_times": ["structure search with the learned potential PET-MAD and D3 (124 atoms): 496 s on 16 vCPUs (AMD EPYC).", "r²SCAN+rVV10 potentials and edges of a bulk crystal in our DFT code (2 atoms): 6 s on 16 vCPUs (Intel Xeon).", "HSE06 band edges of a bulk crystal in our DFT code (2 atoms): 7 s on 16 vCPUs (Intel Xeon).", "r²SCAN+rVV10 relaxation of a slab in our DFT code, 5 runs (40 to 124 atoms): 39 to 395 s each on 16 vCPUs (AMD EPYC).", "r²SCAN+rVV10 single point of a slab in our DFT code, 5 runs (40 to 124 atoms): 34 to 308 s each on 16 vCPUs (AMD EPYC, Intel Xeon)."]}